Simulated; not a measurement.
{"title": "Diffusion of Si through IrO₂, as an interstitial", "series": ["Guests in IrO₂, between the sites", "Si in conducting borides, oxides and phosphides, between the sites"], "method": "Plane-wave PAW DFT in our DFT code, in a neutral periodic cell of the ideal crystal, of fixed size, at 0 K, with no zero-point energy or spin–orbit coupling. The learned potential PET-MAD-S 1.6 proposed starting structures, and gives none of the values. r²SCAN relaxed them with quicker settings: a 2×2×2 k-mesh, a smearing of 0.2 eV, coarser grids, larger cores for a host's late metals, and plane waves that fade out around 390 eV. r²SCAN's energies are single points at those structures, on a 5×5×5 mesh (interpolated from a coarser one) with that cutoff at 570 eV and a search for lower electronic and magnetic states, and are extrapolated from a smearing of 0.1 eV to none. PBEsol, RPBE and optB86b-vdW gave single points on the coarse mesh, with spin only where r²SCAN has moments and with those structures stretched to each one's own lattice, and take r²SCAN's correction for the mesh. HSE06 did likewise at r²SCAN's lattice, for r²SCAN's lowest form and highest saddle alone, though a hybrid on so coarse a mesh is unreliable in a conductor.", "search": "The potential found 12 forms and tried 54 paths between them. r²SCAN then made 17 relaxations, screened the saddles that could matter by single points, and made 14 climbing-image elastic bands, from bent starts. No saddle's vibrations were calculated. The search lets the guest push out a host atom that stays near, but adds no other defect to the ideal crystal. This is diffusion through the perfect lattice, while in a real film grain boundaries are often much faster.", "definitions": "The migration barrier is the highest saddle of the lowest path found on which the guest can travel without end, over the defect's lowest form. The highest saddle over the guest's own element is the solution energy plus the barrier. The guest comes from diamond-cubic Si. A relaxation volume is by how much the defect would swell the crystal at a fixed shape (which the bulk modulus also assumes), and directions are on the conventional cell's three axes.", "known_errors": "Interstitials' barriers in compounds haven't been checked against measurements. In tests, a final mesh 1.6 times as dense moved 9 barriers by 0.01 eV on average (0.4% of their size, and 0.03 eV at most), and 21 vacancies' formation energies by 0.03 eV on average (1.4% of their size, and 0.13 eV at most). Cells of twice the size moved 14 barriers by 0.09 eV on average (3.0% of their size, and 0.39 eV at most), and 12 vacancies' formation energies by 0.07 eV on average (2.3% of their size, and 0.29 eV at most). VASP in our DFT code's place moved 7 barriers by 0.01 eV on average (0.3% of their size, and 0.02 eV at most), and 4 vacancies' formation energies by 0.01 eV on average (0.3% of their size, and 0.02 eV at most). The search can miss a lower path or form. Of 53 routes that a test searched again, twice as hard and with other potentials, 4 ended with a saddle or a resting form over 0.1 eV lower, and 2 with one that much higher, by up to 23% of the barrier. ", "host": {"name": "IrO₂", "structure": "rutile", "space_group": "P4_2/mnm (136)", "r²SCAN lattice constants, Å": [4.488, 4.488, 3.161], "r²SCAN bulk modulus, GPa": 305, "supercell": "144 sites, at least 12.69 Å from their images", "formation energy, eV per atom": {"r²SCAN": -0.95, "PBEsol": -0.88, "RPBE": -0.61, "optB86b-vdW": -0.95}, "r²SCAN mean Bader charges, e": {"Ir": 1.86, "O": -0.93}, "r²SCAN chemical potentials, in eV from the pure elements'": {"Ir-rich": {"Ir": 0.0, "O": -1.43}, "O-rich": {"Ir": -2.86, "O": 0.0}}}, "values": {"migration barrier, eV": {"r²SCAN": 1.03, "PBEsol": 0.92, "RPBE": 0.93, "optB86b-vdW": 0.96, "HSE06": 1.01}, "solution energy, eV": {"r²SCAN": 0.33, "PBEsol": 1.05, "RPBE": 0.8, "optB86b-vdW": 0.92}, "highest saddle over the guest's own element, eV": {"r²SCAN": 1.36, "PBEsol": 1.97, "RPBE": 1.73, "optB86b-vdW": 1.88}, "directions": "That barrier is for travel along [0 0 1] or any equivalent.", "migration barrier in all three dimensions, eV": {"r²SCAN": 1.45, "PBEsol": 1.29, "RPBE": 1.34, "optB86b-vdW": 1.23}, "agreement": "r²SCAN, PBEsol, RPBE and optB86b-vdW put the migration barrier from 0.92 to 1.03 eV, a spread of 11% of r²SCAN's value."}, "rates": {"about": "Each is log₁₀ of a rate in s⁻¹, as ν exp(−E/kT) with that functional's energy. ν is 8.5 THz, the frequency in a sine-shaped well of the limiting hop's r²SCAN height, length and mass. That leaves out the entropy and the number of equivalent hops, which can add two or more decades, and an error of 0.1 eV is 0.75 decades at 400 °C.", "one interstitial's passages over the highest saddle": {"100 °C": {"r²SCAN": -1.0, "PBEsol": 0.5, "RPBE": 0.4, "optB86b-vdW": 0.0}, "400 °C": {"r²SCAN": 5.2, "PBEsol": 6.0, "RPBE": 6.0, "optB86b-vdW": 5.8}, "800 °C": {"r²SCAN": 8.1, "PBEsol": 8.6, "RPBE": 8.6, "optB86b-vdW": 8.4}}}, "the lowest form, in r²SCAN": {"form": "The guest lies off the sites, 1.81 Å from the nearest.", "guest's nearest atoms' distances, Å": {"O": [1.67, 1.67, 1.67, 1.67]}, "guest's Bader charge, e": 3.26, "guest's Bader volume, Å³": 2.7, "guest's moment, μB": 0.0, "relaxation volume, Å³": 15.3, "atoms around the guest (x y z from it, Å)": "O -0.76 -1.25 -0.80; O 0.76 1.25 -0.80; O 1.25 -0.76 0.80; O -1.25 0.76 0.80; Ir -2.39 0.04 -0.84; Ir 2.39 -0.04 -0.84; Ir -0.04 -2.39 0.85; Ir 0.04 2.39 0.85; O -1.46 0.90 -2.41; O 1.46 -0.90 -2.41; O 0.90 1.46 2.41; O -0.90 -1.46 2.41; Ir -0.04 2.27 -2.41; Ir 0.04 -2.27 -2.41; Ir 2.27 0.04 2.41; Ir -2.27 -0.04 2.41; O -3.13 -0.86 0.79; O 3.13 0.86 0.79; O -0.86 3.13 -0.79; O 0.86 -3.13 -0.79"}, "the highest saddle, in r²SCAN": {"on a hop in which": "the guest moves 1.58 Å", "guest's nearest atoms' distances, Å": {"O": [1.69, 1.69, 1.93, 1.93, 1.93, 1.93]}, "guest's Bader charge, e": 3.25, "guest's Bader volume, Å³": 2.7, "guest's moment, μB": 0.0, "relaxation volume, Å³": 13.0, "atoms around the guest (x y z from it, Å)": "O 0.91 -1.42 0.00; O -0.91 1.43 0.00; O -1.13 -0.69 -1.41; O -1.13 -0.69 1.41; O 1.13 0.69 -1.41; O 1.13 0.69 1.41; Ir -2.46 0.02 0.00; Ir 2.46 -0.02 0.00; Ir 0.03 -2.36 -1.61; Ir 0.03 -2.36 1.61; Ir -0.02 2.36 -1.61; Ir -0.02 2.36 1.61; O -0.84 -3.16 0.00; O 0.84 3.16 0.00"}, "path": {"about": "Energies here are r²SCAN's with the quicker settings, over form A, which is the lowest with the final ones. These hops can be repeated without end, and each round advances the guest by 1.58 Å along [0 0 1] on average.", "forms": {"A": {"energy, eV": 0.0, "form": "The guest lies off the sites, 1.81 Å from the nearest."}}, "hops": [{"from": "A", "to": "A", "in which": "the guest moves 1.58 Å", "top, eV": 1.04}]}, "run_times": ["r²SCAN relaxation of the perfect supercell, in our DFT code (144 atoms): 59 s on 16 vCPUs (AMD EPYC).", "r²SCAN single points at the full cutoff, on the fine mesh with a search for lower electronic states, and on the coarse mesh, in our DFT code, 5 runs (144 to 145 atoms): 539 to 3,159 s each on 32 vCPUs (AMD EPYC, Intel Xeon).", "single points in PBEsol, RPBE, optB86b-vdW, in our DFT code, 2 runs (144 to 145 atoms): 159 to 3,296 s each on 8 vCPUs (AMD EPYC, Intel Xeon).", "relaxations of a reference crystal or molecule in each functional, in our DFT code, 8 runs (1 to 8 atoms): 8 to 46 s each on 8 vCPUs (AMD EPYC).", "a search for forms and paths with the learned potential PET-MAD-S 1.6, which only proposes structures (145 atoms): 2,435 s on 8 vCPUs (AMD EPYC).", "a stretch of the search for the lowest path, which is many r²SCAN relaxations and elastic bands, in our DFT code, 3 runs (145 atoms): 2,061 to 5,866 s each on 16 vCPUs (AMD EPYC, Intel Xeon).", "single points in HSE06, in our DFT code (145 atoms): 78 s on one H100."]}